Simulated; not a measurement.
{"formula": "SnIrS", "space_group": "P2_1/c", "property": "orbital make-up of the electronic states", "method": {"name": "r²SCAN, with Löwdin's projections of the states", "program": "our DFT code", "known_error": "In our tests on 61 crystals, our DFT code and VASP agreed within 0.05 eV on a centre and 1 point on a share nine times in ten, but another choice of orbitals often changes a share by 10 to 60% of itself, and typically moves a centre by 0.1 eV, or by 0.3 for an early metal's d and 0.7 for a metal's p."}, "notes": ["Our DFT code projects the states on free atoms' orbitals, made orthogonal by Löwdin's method, and our own script averages over energy, so counts and shares are approximate.", "A shell's centre is the mean energy of the middle 80% of its filled states, over all its element's atoms, and its marks are the means around their 10% and 90% points. Its count includes its share of the bonds, so a formally empty shell has one too.", "Energies are from the valence-band top, and states are counted down to −12 eV, or −17 for Sn 5s, Sn 5p and S 3p. A shell may have gaps between its marks, so its centre is a mean and needn't be a level. Weight in a distant band can pull a mark far out, and the centre too.", "The shares of the highest filled and the lowest empty state are means over any states that are degenerate with them. Those within 0.3 eV can differ, since a flatter band nearby can outweigh that state.", "The rest of the states lies in shells that aren't named, such as most elements' outer s, or in no orbital, as between the atoms. Most metals' empty p shells aren't projected on, so their neighbours' counts and shares take in part of that weight.", "These states are calculated without spin–orbit coupling, which would split Ir 5d and Sn 5p."], "caution": "The crystal's structure or ground state is in some doubt; see the notes after the results.", "values": {"filled_shells": {"Sn 5s": {"electrons_per_atom": 1.5, "centre_eV": -7.64, "lower_mark_eV": -9.8, "upper_mark_eV": -3.4}, "Sn 5p": {"electrons_per_atom": 2.3, "centre_eV": -3.87, "lower_mark_eV": null, "upper_mark_eV": -1.1}, "Ir 5d": {"electrons_per_atom": 8.0, "centre_eV": -2.97, "lower_mark_eV": -5.8, "upper_mark_eV": -1.3}, "S 3p": {"electrons_per_atom": 4.5, "centre_eV": -4.67, "lower_mark_eV": -7.2, "upper_mark_eV": -1.4}}, "shares_within_0.3_eV_of_the_valence_band_top_percent": {"Ir 5d": 44, "S 3p": 27, "Sn 5p": 21, "Sn 5s": 1, "the rest": 6}, "shares_within_0.3_eV_of_the_conduction_band_bottom_percent": {"Ir 5d": 47, "Sn 5p": 21, "S 3p": 15, "Sn 5s": 4, "the rest": 13}, "shares_of_the_highest_filled_state_percent": {"Ir 5d": 43, "S 3p": 30, "Sn 5p": 21, "Sn 5s": 1, "the rest": 5}, "shares_of_the_lowest_empty_state_percent": {"Ir 5d": 53, "Sn 5p": 19, "S 3p": 11, "Sn 5s": 3, "the rest": 15}}, "structure": {"cell": {"a": 6.211, "b": 6.248, "c": 6.449, "beta": 114.25}, "sites": [["Sn", "4e", 0.1676, 0.1368, 0.3192], ["Ir", "4e", 0.2527, 0.5135, 0.2148], ["S", "4e", 0.3457, 0.6226, 0.6179]], "relaxed_in": "r²SCAN", "starting_structure": "a guess, made by putting other elements into a known structure and scaling its cell"}, "ground_state": {"method": "r²SCAN", "program": "our DFT code", "energy_above_hull_meV_per_atom": 110, "magnetic_order": "none"}, "repeats": [{"of": "the analysis of the shells", "report": ["Where the record gives no value, any figure that this repeat has for it isn't a value either.", "Our own script projected VASP's r²SCAN states of our DFT code's structure on free atoms' orbitals, made orthogonal by Löwdin's method, so counts and shares are approximate.", "Filled states per atom, of the shells that this analysis covers, with their centre, and in brackets their mean energies around the 10% and the 90% mark: Sn 5s, 1.4 electrons at −7.61 eV (−9.77 to −3.36); Sn 5p, 2.3 electrons at −3.86 eV (−9.62 to −1.12); Ir 5d, 8.0 electrons at −2.96 eV (−5.79 to −1.31); S 3p, 4.4 electrons at −4.67 eV (−7.23 to −1.40).", "Energies are from the valence-band top, and states are counted down to −12 eV, or −17 for Sn 5s, Sn 5p and S 3p. A shell may have gaps between its marks, and a little weight in a distant band can pull either one far out."]}, {"of": "the analysis of the band edges", "report": ["Where the record gives no value, any figure that this repeat has for it isn't a value either.", "Our own script projected VASP's r²SCAN states of our DFT code's structure on free atoms' orbitals, made orthogonal by Löwdin's method, so counts and shares are approximate.", "States within 0.3 eV of the valence-band top: 44% Ir 5d, 27% S 3p, 22% Sn 5p, 1% Sn 5s and 6% in other orbitals. The highest filled state itself is 43% Ir 5d, 30% S 3p, 21% Sn 5p, 1% Sn 5s and 5% in other orbitals.", "States within 0.3 eV of the conduction-band bottom: 47% Ir 5d, 21% Sn 5p, 15% S 3p, 4% Sn 5s and 13% in other orbitals. The lowest empty state itself is 53% Ir 5d, 19% Sn 5p, 11% S 3p, 3% Sn 5s and 15% in other orbitals.", "The analysis covers only Sn 5s, Sn 5p, Ir 5d and S 3p, so any other shell, such as the s of Ir, counts among the other orbitals, however large its part."]}], "notes_on_the_results": {"notes": ["Part of Sn 5p lies far down, among the s bands, which pull its lower mark down to −9.6 eV, so that isn't given as a value.", "The remaining notes are on the crystal's structure and ground state.", "The crystal lies 110 meV per atom above another structure of this formula, one from our own calculations in space group P2_1/c too but with its atoms arranged differently.", "In r²SCAN, a gap as narrow as this crystal's is often half the real one, or less."]}, "run_times": {"this_property": ["Our DFT code, r²SCAN single point with density of states (12 atoms, 5×5×5 k-mesh, 900-point k-mesh for the density of states): 26 s on 16 vCPUs (AMD EPYC)."]}}